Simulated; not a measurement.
{"material": "R-3m YOF(0001) on C2/c Y₂GeO₅(20-1)", "family": "junctions of semiconductors and insulators", "design": {"substrate": "Y2GeO5", "film": "YOF", "fit": 1}, "method": "One abrupt interface between two stoichiometric slabs in vacuum, at 0 K, with the film strained to the substrate. Indices are on the axes of each space group's standard setting. Each crystal was relaxed beforehand in r²SCAN+rVV10 in VASP. The learned potential PET-MAD ranked its faces and endings, and with D3 chose the arrangement, and but for magnetic metals and some other magnets set the film's thinning and inner displacements and each slab's far face, which DFT holds as they are. r²SCAN+rVV10 in our DFT code (PAW, 480 eV, dipole correction) relaxed up to 6 Å on each side of the interface, and the same atoms of each slab alone, for up to three pairs of endings. The values are those of the pair with the highest work of separation less the cost of its two cuts, which is the potential's less what the bare slabs gain in DFT. Band edges are those of the unstrained bulk crystals in HSE06, plus any spin–orbit shift from r²SCAN in VASP, lined up by the atoms' potentials in each slab's middle, and followed to the interface along any field there.", "check_against_measurements": {"summary": "The valence offsets were compared with published measurements on 103 pairs, whatever face was measured, and the conduction offsets on 40, many of them derived from measured gaps. They were 0.91 and 0.93 eV off (root mean square). Half of the valence offsets were within 0.38 eV, but 19 missed by over 1 eV, and the worst by 3.9 eV. Sorted afterwards, those with a face that is said to be made neutral by a partly filled plane, or with a warning of a field, did no better than predicting no change, and those with a gap of over 6 eV were about 1.2 eV off. The work and the dipole are unchecked. About a fifth of the library was added after this comparison: most of its magnets, ordered alloys and semimetals, every crystal of over 24 atoms, and those with Pr, Nd or a noble gas.", "properties": {"valence offset": {"bar": "missed, with a mean error in a change of 0.92 eV, against a bar of 0.35 and 1.76 for predicting no change", "least_change_taken_as_resolved": "0.95 eV"}, "conduction offset": {"bar": "missed, with a mean error in a change of 0.70 eV, against a bar of 0.35 and 1.42 for predicting no change", "least_change_taken_as_resolved": "0.95 eV"}}}, "known_limit": "Our DFT code often warns that a k-mesh, which is shifted off Γ, lacks the crystal's symmetry. For 107 bulk crystals with that warning, the HSE06 gaps were within 0.1 eV of VASP's. Its effect on the slabs is untested.", "warnings": ["Only those faces of Y₂GeO₅ that have small cells were tried, so it may have one of lower energy.", "Nothing tests how far the two crystals would react in time, or whether this interface could be grown. Other faces, endings or oxygen contents can give very different values."], "caution": "Some of these results are doubtful; see the notes after them.", "substrate": {"formula": "Y2GeO5", "space_group": "C2/c", "lattice_lengths_A": [14.874, 6.804, 10.409], "face": "(20-1)", "cells_in_the_ending": 1, "outer_planes_before_relaxing": "O, YO at 1.2 Å, YGeO at 1.5 Å, O₂ at 1.8 Å", "on_the_relaxed_bare_face": "each element's outermost atom lies at a depth of 0.0 Å for O, 1.1 Å for Y and 1.2 Å for Ge", "hse06_gap_eV": 5.86, "r2scan_rvv10_gap_without_spin_orbit_coupling_eV": 4.73, "spin_orbit_coupling_included": true, "bare_ionisation_energy_eV": 7.55, "bare_electron_affinity_eV": 1.69}, "film": {"formula": "YOF", "space_group": "R-3m", "lattice_lengths_A": [3.786, 3.786, 18.832], "face": "(0001)", "cells_in_the_ending": 1, "outer_planes_before_relaxing": "F, Y at 1.0 Å, O at 1.6 Å", "on_the_relaxed_bare_face": "each element's outermost atom lies at a depth of 0.0 Å for F, 1.1 Å for Y and 1.7 Å for O", "note": "The lattice lengths are the unstrained crystal's, and the bare levels the strained film's.", "hse06_gap_eV": 6.66, "r2scan_rvv10_gap_without_spin_orbit_coupling_eV": 5.47, "spin_orbit_coupling_included": true, "bare_ionisation_energy_eV": 7.64, "bare_electron_affinity_eV": 0.98}, "fit": "5 cells of YOF(0001) on 1 of Y₂GeO₅(20-1), with [10-10] along [010], in 61.5 Å² and 170 atoms; the film is strained by +3.8% and −4.5% in the plane and +0.7% along its normal", "values": {"valence_offset_eV": -0.52, "conduction_offset_eV": 0.28, "work_of_separation_J_per_m2": 1.07, "shortest_distance_across_A": 2.21, "interface_dipole_eV": -0.43, "alignment": "straddling (type I), with the lower conduction edge in Y₂GeO₅ and the higher valence edge in Y₂GeO₅"}, "standard_errors": {}, "definitions": {"valence_offset_eV": "The film's valence edge less the substrate's.", "conduction_offset_eV": "The film's conduction edge less the substrate's.", "work_of_separation_J_per_m2": "The energy to part the interface into two relaxed slabs, with the film still strained.", "shortest_distance_across_A": "The shortest distance between an atom of the substrate and one of the film.", "interface_dipole_eV": "How far joining raises the film's levels against the substrate's, from where a common vacuum level puts them."}, "search": ["the learned potential PET-MAD, with D3's dispersion, relaxed 32 placings, and has a work of separation of 1.14 J/m² for this one", "Y₂GeO₅ ends, before relaxing and in one cell of its face, in O, YO at 1.2 Å, YGeO at 1.5 Å, O₂ at 1.8 Å", "YOF ends, before relaxing and in one cell of its face, in F, Y at 1.0 Å, O at 1.6 Å"], "other_endings": [], "bonding": "shortest distance across 2.21 Å (Y–O, the film's atom first); contacts within 1.17 times their covalent radii and 0.7 Å of both atoms' shortest: Y–O 4.9 per nm² at 2.21–2.86 Å, F–Y 6.5 per nm² at 2.26–2.67 Å", "structure": {"cell_A": [[6.804, 0.0, 0.0], [-3.402, 9.044, 0.0], [0.0, 0.0, 50.4]], "symbols": "O O Y O Y Ge O O O O Ge Y O Y O O O O Y O Y Ge O O O O Ge Y O Y O O O O Y O Y Ge O O O O Ge Y O Y O O O O Y O Y Ge O O O O Ge Y O Y O O O O Y O Y Ge O O O O Ge Y O Y O O F Y O O Y F F Y O O Y F F Y O O Y F F Y O O Y F F Y O O Y F F Y O O Y F F Y O O Y F F Y O O Y F F Y O O Y F F Y O O Y F F Y O O Y F F Y O O Y F F Y O O Y F F Y O O Y F F Y O O Y F", "substrate_atoms": 80, "positions_from_the_learned_potential_A": [[0.3, 5.42, 6.97], [-0.33, 1.49, 7.69], [1.76, 0.9, 8.06], [1.78, 3.17, 8.1], [-0.34, 3.69, 8.22], [0.66, 6.6, 8.16], [4.33, 4.53, 8.52], [-0.47, 7.99, 8.06], [3.59, 1.7, 9.1], [-0.02, 5.78, 9.62], [3.14, 3.41, 9.16], [-2.22, 6.67, 9.21], [2.24, 7.18, 8.73], [5.42, 0.47, 9.28], [-2.59, 8.91, 9.67], [-0.85, 2.58, 10.19], [2.55, 3.97, 10.7], [4.05, 6.58, 11.26], [1.68, 5.99, 11.42], [2.0, 8.64, 11.55], [-2.54, 8.83, 11.89], [-0.63, 2.99, 11.85], [2.87, 0.81, 12.05], [0.08, 4.54, 12.23], [0.01, 7.14, 12.5], [0.49, 1.87, 12.56], [0.65, 8.76, 12.71], [2.51, 2.92, 12.72], [4.77, 3.1, 12.92], [-1.75, 5.7, 13.04], [2.73, 5.16, 13.26], [-2.35, 7.79, 13.85], [4.46, 0.21, 14.32], [2.73, 2.84, 14.91], [5.05, 2.3, 15.13], [4.77, 4.9, 15.25], [2.51, 5.08, 15.45], [-2.75, 8.29, 15.46], [0.49, 6.13, 15.61], [0.01, 0.86, 15.66], [-0.01, 3.41, 16.14], [2.91, 7.19, 16.2], [-0.65, 5.03, 16.35], [0.89, 8.24, 16.35], [-1.37, 8.42, 16.55], [1.75, 1.97, 16.67], [4.07, 1.44, 16.89], [2.35, 4.07, 17.48], [-1.05, 5.52, 17.96], [0.67, 8.16, 18.54], [-1.65, 7.62, 18.76], [2.03, 1.17, 18.88], [4.29, 1.35, 19.08], [2.75, 4.56, 19.09], [-0.49, 2.41, 19.24], [3.35, 6.19, 19.22], [3.35, 8.77, 19.67], [3.95, 3.48, 19.74], [0.63, 1.3, 19.97], [-0.85, 4.51, 19.93], [1.42, 4.65, 20.28], [1.71, 7.29, 20.36], [-0.62, 6.74, 20.49], [4.25, 0.27, 21.08], [0.81, 1.75, 21.63], [-0.85, 4.49, 22.13], [1.36, 3.86, 22.62], [1.19, 6.39, 22.74], [-1.01, 6.74, 22.61], [3.68, 0.88, 22.6], [3.62, 7.32, 22.18], [3.19, 2.57, 22.6], [3.1, 4.92, 23.95], [-0.92, 8.88, 23.3], [2.74, 6.59, 23.53], [0.37, 0.65, 23.56], [5.05, 1.08, 23.65], [4.92, 3.45, 23.7], [0.21, 2.82, 24.21], [3.25, 7.71, 24.76], [3.51, 4.55, 43.43], [4.53, 2.74, 42.34], [2.33, 2.74, 41.77], [4.5, 2.74, 40.08], [5.68, 0.93, 39.51], [3.36, 4.55, 38.43], [-1.21, 4.55, 37.09], [3.33, 4.55, 36.03], [4.51, 2.74, 35.46], [3.32, 4.55, 33.74], [4.5, 2.74, 33.18], [2.23, 2.74, 32.11], [4.4, 2.74, 30.73], [5.5, 0.97, 29.69], [3.27, 4.53, 29.12], [-1.39, 4.58, 27.32], [3.17, 4.52, 26.89], [4.18, 2.77, 25.73], [3.51, 8.17, 43.43], [-2.28, 6.36, 42.34], [2.33, 6.36, 41.77], [-2.31, 6.36, 40.08], [-1.12, 4.55, 39.51], [3.36, 8.17, 38.43], [-1.21, 8.17, 37.09], [3.33, 8.17, 36.03], [-2.3, 6.36, 35.46], [3.32, 8.17, 33.74], [-2.31, 6.36, 33.18], [2.23, 6.36, 32.11], [4.41, 6.34, 30.73], [-1.3, 4.55, 29.65], [3.26, 8.21, 29.2], [-1.42, 8.07, 27.4], [3.19, 8.24, 26.91], [-1.13, 5.76, 24.7], [0.11, 6.36, 43.43], [1.13, 4.55, 42.34], [-1.08, 4.55, 41.77], [1.1, 4.55, 40.08], [2.28, 2.74, 39.51], [-0.04, 6.36, 38.43], [2.2, 6.36, 37.09], [-0.07, 6.36, 36.03], [1.11, 4.55, 35.46], [-0.08, 6.36, 33.74], [1.1, 4.55, 33.18], [-1.17, 4.55, 32.11], [1.01, 4.55, 30.75], [2.09, 2.73, 29.7], [-0.09, 6.34, 29.1], [2.15, 6.39, 27.44], [-0.09, 6.36, 26.82], [1.06, 4.63, 25.94], [0.11, 2.74, 43.43], [1.13, 0.93, 42.34], [5.73, 0.93, 41.77], [1.1, 0.93, 40.08], [-1.12, 8.17, 39.51], [-0.04, 2.74, 38.43], [2.2, 2.74, 37.09], [-0.07, 2.74, 36.03], [1.11, 0.93, 35.46], [-0.08, 2.74, 33.74], [1.1, 0.93, 33.18], [5.63, 0.93, 32.11], [1.02, 0.95, 30.75], [-1.31, 8.14, 29.69], [-0.11, 2.78, 29.09], [2.07, 2.7, 27.43], [-0.07, 2.8, 26.75], [1.03, 0.88, 25.77], [3.51, 0.93, 43.43], [1.13, 8.17, 42.34], [-1.08, 8.17, 41.77], [1.1, 8.17, 40.08], [2.28, 6.36, 39.51], [3.36, 0.93, 38.43], [5.6, 0.93, 37.09], [3.33, 0.93, 36.03], [1.11, 8.17, 35.46], [3.32, 0.93, 33.74], [1.1, 8.17, 33.18], [-1.17, 8.17, 32.11], [0.98, 8.17, 30.75], [2.11, 6.37, 29.72], [3.28, 0.89, 29.09], [5.47, 1.02, 27.37], [3.24, 0.87, 26.87], [0.81, 8.16, 25.85]], "relaxed_positions_A": [[0.3, 5.42, 6.97], [-0.33, 1.49, 7.69], [1.76, 0.9, 8.06], [1.78, 3.17, 8.1], [-0.34, 3.69, 8.22], [0.66, 6.6, 8.16], [4.33, 4.53, 8.52], [-0.47, 7.99, 8.06], [3.59, 1.7, 9.1], [-0.02, 5.78, 9.62], [3.14, 3.41, 9.16], [-2.22, 6.67, 9.21], [2.24, 7.18, 8.73], [5.42, 0.47, 9.28], [-2.59, 8.91, 9.67], [-0.85, 2.58, 10.19], [2.55, 3.97, 10.7], [4.05, 6.58, 11.26], [1.68, 5.99, 11.42], [2.0, 8.64, 11.55], [-2.54, 8.83, 11.89], [-0.63, 2.99, 11.85], [2.87, 0.81, 12.05], [0.08, 4.54, 12.23], [0.01, 7.14, 12.5], [0.49, 1.87, 12.56], [0.65, 8.76, 12.71], [2.51, 2.92, 12.72], [4.77, 3.1, 12.92], [-1.75, 5.7, 13.04], [2.73, 5.16, 13.26], [-2.35, 7.79, 13.85], [4.46, 0.21, 14.32], [2.73, 2.84, 14.91], [5.05, 2.3, 15.13], [4.77, 4.9, 15.25], [2.51, 5.08, 15.45], [-2.75, 8.29, 15.46], [0.49, 6.13, 15.61], [0.01, 0.86, 15.66], [-0.01, 3.41, 16.14], [2.91, 7.19, 16.2], [-0.65, 5.03, 16.35], [0.89, 8.24, 16.35], [-1.37, 8.42, 16.55], [1.75, 1.97, 16.67], [4.07, 1.44, 16.89], [2.35, 4.07, 17.48], [-1.05, 5.52, 17.96], [0.67, 8.16, 18.54], [-1.65, 7.62, 18.76], [2.03, 1.17, 18.88], [4.29, 1.35, 19.08], [2.75, 4.56, 19.09], [-0.49, 2.41, 19.24], [3.36, 6.19, 19.23], [3.36, 8.76, 19.69], [3.95, 3.48, 19.74], [0.63, 1.3, 19.97], [-0.85, 4.5, 19.92], [1.42, 4.66, 20.28], [1.71, 7.28, 20.35], [-0.61, 6.73, 20.49], [4.24, 0.26, 21.08], [0.79, 1.76, 21.64], [-0.85, 4.49, 22.14], [1.35, 3.87, 22.62], [1.2, 6.36, 22.76], [-1.01, 6.73, 22.6], [3.67, 0.88, 22.6], [3.63, 7.29, 22.18], [3.16, 2.56, 22.62], [3.11, 4.92, 24.0], [-0.93, 8.87, 23.31], [2.75, 6.58, 23.54], [0.37, 0.65, 23.55], [5.05, 1.09, 23.64], [4.91, 3.45, 23.69], [0.19, 2.83, 24.23], [3.25, 7.72, 24.74], [3.52, 4.56, 43.38], [4.54, 2.75, 42.29], [2.34, 2.75, 41.71], [4.51, 2.75, 40.02], [5.69, 0.94, 39.46], [3.37, 4.56, 38.38], [-1.19, 4.56, 37.04], [3.34, 4.56, 35.97], [4.52, 2.75, 35.41], [3.33, 4.56, 33.69], [4.51, 2.75, 33.12], [2.24, 2.75, 32.06], [4.41, 2.75, 30.71], [5.51, 0.98, 29.65], [3.27, 4.54, 29.08], [-1.4, 4.59, 27.29], [3.17, 4.53, 26.84], [4.19, 2.77, 25.72], [3.52, 8.17, 43.38], [-2.26, 6.37, 42.29], [2.34, 6.37, 41.71], [-2.29, 6.37, 40.02], [-1.11, 4.56, 39.46], [3.37, 8.18, 38.38], [-1.19, 8.18, 37.04], [3.34, 8.18, 35.97], [-2.28, 6.37, 35.41], [3.33, 8.18, 33.69], [-2.29, 6.37, 33.12], [2.24, 6.37, 32.06], [4.42, 6.35, 30.7], [-1.3, 4.56, 29.6], [3.26, 8.22, 29.17], [-1.42, 8.08, 27.39], [3.19, 8.25, 26.88], [-1.12, 5.79, 24.71], [0.12, 6.36, 43.38], [1.14, 4.56, 42.29], [-1.06, 4.56, 41.71], [1.11, 4.56, 40.02], [2.29, 2.75, 39.46], [-0.03, 6.37, 38.38], [2.21, 6.37, 37.04], [-0.06, 6.37, 35.97], [1.12, 4.56, 35.41], [-0.07, 6.37, 33.69], [1.11, 4.56, 33.12], [-1.16, 4.56, 32.06], [1.02, 4.55, 30.73], [2.09, 2.74, 29.66], [-0.09, 6.35, 29.07], [2.15, 6.4, 27.42], [-0.09, 6.36, 26.79], [1.05, 4.64, 25.92], [0.12, 2.75, 43.38], [1.14, 0.94, 42.29], [5.74, 0.94, 41.71], [1.11, 0.94, 40.02], [-1.11, 8.18, 39.46], [-0.03, 2.75, 38.38], [2.21, 2.75, 37.04], [-0.06, 2.75, 35.97], [1.12, 0.94, 35.41], [-0.07, 2.75, 33.69], [1.11, 0.94, 33.12], [5.64, 0.94, 32.06], [1.03, 0.96, 30.72], [-1.3, 8.15, 29.65], [-0.11, 2.78, 29.06], [2.07, 2.71, 27.39], [-0.07, 2.8, 26.7], [1.04, 0.88, 25.76], [3.52, 0.94, 43.38], [1.14, 8.18, 42.29], [-1.06, 8.18, 41.71], [1.11, 8.17, 40.02], [2.29, 6.37, 39.46], [3.37, 0.94, 38.38], [5.61, 0.94, 37.04], [3.34, 0.94, 35.97], [1.12, 8.18, 35.41], [3.33, 0.94, 33.69], [1.11, 8.18, 33.12], [-1.16, 8.18, 32.06], [0.99, 8.18, 30.73], [2.12, 6.37, 29.68], [3.28, 0.9, 29.06], [5.47, 1.03, 27.36], [3.24, 0.88, 26.84], [0.8, 8.17, 25.84]], "largest_force_eV_per_A": 0.015}, "notes_on_the_results": {"warnings": ["The joined cell has rearranged, moving an atom of F in YOF by 1.7 Å, and another search could end elsewhere.", "The crystals have begun to react or mix, and the values include that. These atoms have lost at least half of their shortest bonds to their own crystal, and are bonded to the other: 1 F of YOF (from Y to Y)."]}, "run_times": ["structure search with the learned potential PET-MAD and D3 (170 atoms): 364 s on 16 vCPUs (AMD EPYC).", "r²SCAN+rVV10 potentials and edges of a bulk crystal in our DFT code, 2 runs (6 to 32 atoms): 11 to 24 s each on 16 vCPUs (AMD EPYC, Intel Xeon).", "HSE06 band edges of a bulk crystal in our DFT code (32 atoms): 8 s on 60 vCPUs (AMD EPYC).", "HSE06 band edges of a bulk crystal in our DFT code (6 atoms): 9 s on 16 vCPUs (AMD EPYC).", "r²SCAN+rVV10 relaxation of a slab in our DFT code, 3 runs (80 to 170 atoms): 101 to 798 s each on 16 vCPUs (Intel Xeon).", "r²SCAN+rVV10 single point of a slab in our DFT code, 3 runs (80 to 170 atoms): 83 to 365 s each on 16 vCPUs (Intel Xeon)."]}